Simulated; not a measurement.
{"reaction": "ReF6 + HN(CH3)2 → Re(N(CH3)2)F5 + HF", "what": "Protolysis in the gas: the N(CH3)2 of HN(CH3)2 takes the place of F on Re, and that leaves with its H.", "about": "One reaction of two uncharged molecules in the gas. The first is a precursor for atomic layer or chemical vapour deposition, a fragment of one or the product of its earlier exchanges, and the other a co-reactant, etchant, by-product or radical that it may meet. Such reactions run where doses overlap, and are only analogues of those on a surface. The reaction was listed by rule, so the same pair may react faster in another way, and its molecules may never have been made. Each is taken as a monomer, though some, such as BH3 and many of Al's, dimerise. Formulas show which atoms are joined, and no multiple bonds.", "method": {"program": "PySCF 2.15.1, in Gaussian basis sets with density fitting. Elements beyond Kr have scalar-relativistic core potentials, and lighter ones no relativity.", "search": "The learned potential OrbMol-v2 searched each molecule's shapes, conformers and spins. It sought the path from random guesses with the bonds half made, and by drawing the free molecules together, and followed each saddle down on both sides. Isomers of one complex are taken to interconvert freely.", "structures": "The lowest few forms of each molecule and the lowest path's saddles were relaxed in ωB97X-D3(BJ), in def2-TZVP with def2-SVP on C and H. So were that path's intermediates, and the reactants' complex and the deepest one where the potential binds them by over 34 kJ/mol, in one whole spin. That functional also gave the harmonic vibrations (by finite differences), the dipoles, the Mayer bond orders and the Hirshfeld charges, whose free atoms are spherical, spin-restricted Hartree–Fock ones.", "energies": "Single points on those structures in def2-TZVPD, with no counterpoise correction. ωB97M-V is the main method, and each molecule has the spin that is lowest in it. Open shells are unrestricted, and so is a singlet saddle, pair's complex or molecule with a partly filled d shell, where ωB97X-D3(BJ) finds that lower. Those states were tested for stability only in that functional, from which the others start. The d⁰ molecules of Cr, Ru and Os were tested too, unless a doubt says otherwise, but are taken as open shells only where all four functionals prefer that by 8 kJ/mol or more, since exact exchange favours it. Other singlet molecules are restricted and untested. r²SCAN has no exact exchange, and usually puts barriers too low. Spin–orbit coupling is left out, but for the levels of free O, OH and halogen atoms, which are from separate first-order PBE0 runs in our DFT code.", "thermal_terms": "Ideal gases at 1 bar, of rigid rotors with unscaled harmonic vibrations, each in one conformer. The entropy of modes under about 100 cm⁻¹ is damped by Grimme's formula. All the methods share these terms.", "rates": "Transition-state theory from the free reactants over each saddle, with Eckart's tunnelling. That is in series with their meeting, as hard spheres 5 Å across, and with the products' parting, by detailed balance with such a meeting (or for a single product, with its falling apart at kT/h). They're forward rates, in the limit of high pressure, with any complex in a steady state. An error of 10 kJ/mol changes one eightfold at 300 °C. The shared entropies' error can be tenfold too, and isn't in the spread."}, "known_errors": ["Against measurements on small molecules, ωB97M-V missed three of our five marks. Its reaction enthalpies are off by 7 kJ/mol on average (8%) in 27 cases with no transition metal, which passed, and by 20 (24%) in 14 with one, which missed. Its 16 rates of abstraction are off threefold on average, which passed. Its 12 other rates are off twentyfold, and their changes between like cases by 106%, which missed. The worst are its only two of transition metals: Ti(NMe2)4 with NH3 is ten million times too slow, for no known reason, and Fe(CO)4 with H2, which changes spin, 20,000 times too fast. Its 20 activation energies are off by 7 kJ/mol (42%), which missed. In that order CCSD(T), which lacks that Ti case, is off by 6%, 16%, elevenfold, eightfold and 21%. Four more cases have no calculated rate. Nearly all the rates are of silanes and germanes, and none is of Mo, W, Ru, Rh or Ir, nor of an exchange between centres, a silylation, an addition to an oxo or a transfer of O.", "In 47 random cases with a rate, most of them small, a separate search from other random starts gave one over ten times higher in 1 (2%), by 300,000 times, and over ten times lower in 2.", "DFT refines only the potential's lowest saddle for a stage, unless that fails. "], "molecules": {"ReF6": {"spin": "doublet", "reacting_bonds": ["Re–F 1.82 Å, order 1.07"], "charges_e": ["Re +0.92"], "dipole_D": 0.0, "symmetry_number": 24}, "HN(CH3)2": {"spin": "singlet", "reacting_bonds": ["H–N 1.01 Å, order 0.98"], "dipole_D": 1.07, "symmetry_number": 1}, "Re(N(CH3)2)F5": {"spin": "doublet", "reacting_bonds": ["Re–N 1.89 Å, order 1.39"], "charges_e": ["Re +0.80"], "dipole_D": 6.98, "symmetry_number": 2}, "HF": {"spin": "singlet", "reacting_bonds": ["H–F 0.93 Å, order 0.97"], "dipole_D": 1.9, "symmetry_number": 1}}, "reaction_enthalpy_at_298_K_kJ_mol": {"ωB97M-V": -77.7, "PW6B95-D3(BJ)": -85.2, "PBE0-D3(BJ)": -84.2, "r²SCAN-D4": -74.7, "range": "10.5 kJ/mol, 13% of their mean size", "signs": "agree"}, "of_which_zero_point_kJ_mol": -6.1, "reaction_entropy_at_298_K_J_mol_K": -12.5, "ωB97M-V_reaction_free_energy_at_1_bar_kJ_mol": {"100 °C": -72.3, "200 °C": -70.3, "300 °C": -68.3, "400 °C": -66.4}, "paths": [{"whole_spin": "doublet", "tries": 128, "path": "The lowest found. A lower one may exist.", "stages": [{"saddle_between": "the reactants' complex and the products' complex, by descents on the potential, whose saddle is like this one", "imaginary_mode_cm-1": "372i", "enthalpy_over_the_free_reactants_at_298_K_kJ_mol": {"ωB97M-V": 29.9, "PW6B95-D3(BJ)": 29.9, "PBE0-D3(BJ)": 26.9, "r²SCAN-D4": 20.7, "range": "9.2 kJ/mol, 34% of their mean size", "signs": "agree"}, "of_which_zero_point_kJ_mol": 2.2, "entropy_at_298_K_J_mol_K": -178.0, "parting": ["Re–F 2.49 Å, order 0.28", "H–N 1.40 Å, order 0.27"], "forming": ["Re–N 2.04 Å, order 0.97", "H–F 1.04 Å, order 0.68"], "charge_on_the_first_reactants_atoms_e": -0.2, "spin_on_them": 1.01, "structure_Å": "Re 0.00 0.00 0.00; F -0.67 1.42 -0.91; F 0.17 1.09 1.49; F -1.81 -0.30 0.33; F -0.07 -0.97 -1.57; F -0.04 -1.54 1.05; F 1.74 1.41 -1.08; C 2.37 -1.79 -0.45; H 1.91 -2.65 0.06; H 2.08 -1.79 -1.51; H 3.46 -1.88 -0.38; N 1.97 -0.53 0.20; H 2.19 0.61 -0.58; C 2.53 -0.43 1.55; H 3.61 -0.62 1.49; H 2.08 -1.20 2.21; H 2.36 0.56 1.97"}], "lowest_complexes_found": [{"what": "the reactants' complex", "enthalpy_over_the_free_reactants_at_298_K_kJ_mol": {"ωB97M-V": -84.0, "PW6B95-D3(BJ)": -82.9, "PBE0-D3(BJ)": -76.9, "r²SCAN-D4": -82.9, "range": "7.1 kJ/mol, 9% of their mean size", "signs": "agree"}, "entropy_at_298_K_J_mol_K": -176.1, "parting": ["Re–F 1.89 Å, order 0.89", "H–N 1.02 Å, order 0.94"], "forming": ["Re–N 2.24 Å, order 0.61", "H–F 1.97 Å, order 0.00"], "charge_on_the_first_reactants_atoms_e": -0.33, "spin_on_them": 1.0}]}], "rates": {"°C": [100, 200, 300, 400], "log10_rate_constant_cm3_per_molecule_and_s": {"ωB97M-V": [-19.9, -18.9, -18.2, -17.7], "PW6B95-D3(BJ)": [-19.9, -18.9, -18.2, -17.7], "PBE0-D3(BJ)": [-19.5, -18.6, -17.9, -17.5], "r²SCAN-D4": [-18.6, -17.9, -17.4, -17.0], "range": [1.3, 1.0, 0.8, 0.7]}, "ωB97M-V_log10_chance_per_collision": [-10.5, -9.5, -8.8, -8.4], "ωB97M-V_limited_at_300_°C_by": "a saddle", "ωB97M-V_tunnelling_factor_at_the_highest_saddle": [1.1, 1.1, 1.0, 1.0]}, "doubts": ["An open 5d shell has strong spin–orbit coupling, which is left out, and can move these energies by tens of kJ/mol."], "run_times": ["search over shapes, conformers and spins, with the learned potential OrbMol-v2, 4 runs (2 to 15 atoms): 12 to 44 s each on 4 vCPUs (AMD EPYC, Intel Xeon).", "ωB97X-D3(BJ) relaxations and vibrations, and single points in four functionals, in PySCF (7 atoms): 1,198 s on 16 vCPUs (AMD EPYC).", "ωB97X-D3(BJ) relaxations and vibrations, and single points in four functionals, in PySCF, 2 runs (2 to 10 atoms): 10 to 95 s each on 4 vCPUs (AMD EPYC).", "ωB97X-D3(BJ) relaxations and vibrations, and single points in four functionals, in PySCF (15 atoms): 2,067 s on 8 vCPUs (AMD EPYC).", "search for a reaction's path, with the learned potential OrbMol-v2, 2 runs (17 atoms): 347 to 664 s each on 16 vCPUs (AMD EPYC, Intel Xeon).", "ωB97X-D3(BJ) saddle search and vibrations, and single points in four functionals, in PySCF (17 atoms): 3,047 s on 16 vCPUs (Intel Xeon).", "ωB97X-D3(BJ) relaxation of a complex, its vibrations, and single points in four functionals, in PySCF (17 atoms): 2,521 s on 16 vCPUs (AMD EPYC)."]}